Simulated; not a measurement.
{"formula": "RbOsF8", "space_group": "P4/nmm", "property": "altermagnetism and spin splitting", "method": {"name": "r²SCAN", "program": "dft", "known_error": "Its classing of a given order agreed with a second analysis for all 137 antiferromagnets in our tests, so it is as sure as the calculated order and structure."}, "notes": ["In the calculated order, spins are opposed in all of the Os–Os pairs at 5.00 Å and in none at 5.45 Å. The real crystal's pattern can be another.", "The values leave out spin–orbit coupling.", "The remaining notes are on the crystal's structure and ground state.", "The magnetic orders were compared without spin–orbit coupling, which is strong on Os, and can change which is lowest.", "r²SCAN can choose the wrong magnetic order, or give one to a crystal that really has none."], "caution": "The crystal's structure or ground state is in some doubt; see the notes after the results.", "values": {"is_altermagnet": false, "largest_spin_moment_within_a_sphere_μB": 0.47}, "structure": {"origin_choice": 2, "cell": {"a": 7.535, "c": 4.997}, "sites": [["Rb", "2a", 0.75, 0.25, 0], ["Os", "2c", 0.25, 0.25, 0.3843], ["F", "8i", 0.25, 0.036, 0.5833], ["F", "8j", 0.0993, 0.0993, 0.178]], "relaxed_in": "r²SCAN", "starting_structure": "a guess, made by putting other elements into another crystal's structure, and relaxing or resizing it with learned potentials"}, "ground_state": {"method": "r²SCAN", "program": "dft", "energy_above_hull_meV_per_atom": 0, "magnetic_order": "antiferromagnetic"}, "notes_on_the_results": {"notes": ["It isn't an altermagnet, since a translation takes one spin's atoms to the other's, which makes the two spins' bands the same at every k-point. None of the orders that were searched is one.", "The remaining notes are on the crystal's structure and ground state.", "Without a U, the gap in r²SCAN of a compound with moments on an open d shell can be several times too narrow."]}}